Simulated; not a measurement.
{"series": "Thermal ALD on CoSi₂(110) from Co2(CO)8", "what_changes": "the co-reactant", "about": "These values are gathered from the members' own records, and the series may have further members that aren't given here. A pair of members is compared in the methods that have both. The methods disagree on it if two put it in opposite orders, each by more than any stated margin, and it's otherwise too close to tell if one is within that margin. Signs are counted likewise. A percentage is null where the mean size is within the margin. Agreement between methods doesn't show that they're right.", "quantities": [{"quantity": "the lowest temperature at which the film grows, limited or not, in K", "methods_and_checks": ["Our own mean-field simulations of thermal ALD on one face of the film, every 25 °C from 50 to 650 °C, with rate constants from plane-wave DFT: rev-vdW-DF2's structures and vibrations, and each functional's single points. Doses are 10 Pa of the precursor for 2 s and 100 Pa of each co-reactant for 10 s. optB88-vdW is close kin to rev-vdW-DF2, and RPBE has no dispersion, which can give a molecule a false barrier to landing. The model has only the film's own surface and buries free carbon only where a quantity says so, so it can miss the decomposition that ends a real window. It assumes that by-products never return, so that an uphill cycle can run, that a dose of Si or B limits itself, and that just one layer of a compound film can react in a cycle, and mixes freely. It also assumes that H and a co-reactant's own species don't crowd the precursor's, though in DFT's layers they do. Many windows rest on that, so a note gives rev-vdW-DF2's value with shared crowding where it differs. Each cycle has its own list of steps, whose choice can change a carbon-bearing precursor's growth hundreds of times, and decide whether there is any. A full layer can jam, since a step's products need their whole size in it, which can give a false lack of growth. Growth can be very sensitive to those sizes: making one residue 7% smaller cut one cycle's a hundredfold, and giving fragments that differ only in H their own sizes, in place of one, moved some onsets by over 200 K, in several functionals alike. Growth counts as the film's where it's near its composition, the precursor doesn't go on depositing with its residues, and no one foreign solid stays favoured, with over one atom a nm² of its foreign elements on the face, through all the doses (in unlimited growth, the precursor's) of the last cycle, or of most of the last ones where they swing. One usually is after some dose, so a real film may be impure. Growth doesn't count as self-limited where a longer dose of the precursor, or of a co-reactant with Al or Zn, was found to raise the deposit steeply, to several layers. All four functionals put every checked deposition from a halide, a carbonyl or RuO4 too far uphill, by about half of its enthalpy's mean size, so a lack of growth, or etching, may be false even where they agree. This model missed our pass mark against published processes (70% of each outcome right, and temperatures within 50 K, better than guessing their median and 75% in order). So did an earlier version, whose cases guided its changes. It ran at its own doses, on flat faces, and is fitted to no case, but wasn't built blind to any. Growth counted, self-limited or not, at any temperature that the paper tried, unless one foreign solid stayed favoured. The figures are rev-vdW-DF2's. Its new cases are too few for a pass. Of 6 processes that grew the metal, it grew it in 3, but all of those are just old cases with one more dose. In 6 that grew an oxide or a nitride, it grew no metal, but nothing else either. For 7 precursors, its temperatures of decomposition were a mean 219 K from the published ones (42% of the absolute temperature; +162 K with its sign), or 120 K (23%; +40 K) if their carbon can become graphite, against 85 K for guessing their median. Many of the published ones are only upper bounds, and one is disputed. On the old cases, which are no test of the changes, it grew the metal in 19 of the 24 that did (RPBE in 4, and rev-vdW-DF2 in 2 if every adsorbate crowds every other), and wrongly in 3 of the 11 that didn't. It was off by 78 K (16%; +58 K) in 18 lowest reported temperatures of growth, against 47 K for guessing, and by 267 K (50%; +255 K) in 8 of decomposition, or 126 K (24%; +37 K) with graphite, against 86 K. Temperatures outside 50 to 650 °C count as those ends, and without graphite 9 of the 15 precursors didn't decompose below 650 °C. Most of the processes that grew the metal burn the ligands of Ru, Rh or Ir, and none confirms the model's growth from a chloride, or of a silicide or an aluminide. The model also missed our pass mark on published processes for Co, Cu, Ni, Pt, W and four nitrides, with no silicide or aluminide among them. They were listed beforehand, but the model was then changed after runs on closely related cycles, and a few weren't calculated. In rev-vdW-DF2 it grew the metal in 13 of 15 that did (7 if every adsorbate crowds every other, and 4 in RPBE), though two of those were only a Cu precursor's own decomposition. The count stayed at 13 until more of nitrogen's steps were added, which made it 14, but that came after these results had been seen, so the gain is no test. It grew the metal in just 2 of 12 more that had been set aside as poorer tests. It grew a conducting nitride in 2 of 10 that did, and only from 450 °C. Of 28 that gave an oxide, another nitride or nothing, it wrongly grew the conductor in 11 (4 with that crowding), and nothing in 14. With O₂ or O₃ as the only co-reactant, all 12 processes of Co, Cu, Ni and W really gave oxides, but it gave the metal in 7. It was off by a mean 122 K (23% of the absolute temperature; +89 K with its sign) in 11 lowest reported temperatures of growth, most of all on the nitrides, against 79 K for guessing their median. In 11 temperatures of decomposition, many only bounds and none on Cu or Ni, it was off by 264 K (51%; +264 K), or 135 K (26%; +84 K) with graphite, against 66 K. Those figures count as 650 °C the 2 that didn't grow below that, and the 7 that didn't decompose (1 with graphite)."], "members": [{"member": "Si2Cl6 and then H2", "note": "None up to 923 K in rev-vdW-DF2, r²SCAN+rVV10, optB88-vdW and RPBE. Any metal from the precursor by itself grows at this compound face's rates, though it would soon cover the face, so such growth may be false. The precursor's carbon has no sink in the model's main runs, so any that stays shuts the face, and limits the growth by assumption. A lack of deposition by the precursor alone, or a window's upper end, is therefore no sign that it's stable. In the other limit, if its carbon can also become graphite with no barrier, which may be too easy, the precursor alone first goes on depositing at 225 °C in rev-vdW-DF2. Only bare C atoms and chains become graphite, so any other fragments can jam the face, and delay that by over 100 K."}, {"member": "Si2H6", "note": "None up to 923 K in rev-vdW-DF2, r²SCAN+rVV10 and optB88-vdW. With shared crowding, 323 K. The cycles already deposit from 323 K in rev-vdW-DF2 (solid SiO2), 323 K in r²SCAN+rVV10 (solid SiO2) and 323 K in optB88-vdW (solid SiO2), and only the favouring of that solid keeps this from counting. How much of it would form wasn't calculated. Any metal from the precursor by itself grows at this compound face's rates, though it would soon cover the face, so such growth may be false. The precursor's carbon has no sink in the model's main runs, so any that stays shuts the face, and limits the growth by assumption. A lack of deposition by the precursor alone, or a window's upper end, is therefore no sign that it's stable. In the other limit, if its carbon can also become graphite with no barrier, which may be too easy, the precursor alone first goes on depositing at 225 °C in rev-vdW-DF2. Only bare C atoms and chains become graphite, so any other fragments can jam the face, and delay that by over 100 K. In rev-vdW-DF2 at 100 to 400 °C a dose converts or removes nearly all of the main solid in the one layer within reach, so with a deeper reach it might go on.", "RPBE": 348.0}, {"member": "Si3H8", "note": "None up to 923 K in rev-vdW-DF2, r²SCAN+rVV10 and optB88-vdW. With shared crowding, 348 K. The cycles already deposit from 323 K in rev-vdW-DF2 (solid SiO2), 423 K in r²SCAN+rVV10 (solid SiC) and 323 K in optB88-vdW (solid SiO2), and only the favouring of that solid keeps this from counting. How much of it would form wasn't calculated. Any metal from the precursor by itself grows at this compound face's rates, though it would soon cover the face, so such growth may be false. The precursor's carbon has no sink in the model's main runs, so any that stays shuts the face, and limits the growth by assumption. A lack of deposition by the precursor alone, or a window's upper end, is therefore no sign that it's stable. In the other limit, if its carbon can also become graphite with no barrier, which may be too easy, the precursor alone first goes on depositing at 225 °C in rev-vdW-DF2. Only bare C atoms and chains become graphite, so any other fragments can jam the face, and delay that by over 100 K. In rev-vdW-DF2 at 100 to 400 °C a dose converts or removes nearly all of the main solid in the one layer within reach, so with a deeper reach it might go on.", "RPBE": 348.0}, {"member": "SiCl4 and then H2", "note": "None up to 923 K in rev-vdW-DF2, r²SCAN+rVV10, optB88-vdW and RPBE. Any metal from the precursor by itself grows at this compound face's rates, though it would soon cover the face, so such growth may be false. The precursor's carbon has no sink in the model's main runs, so any that stays shuts the face, and limits the growth by assumption. A lack of deposition by the precursor alone, or a window's upper end, is therefore no sign that it's stable. In the other limit, if its carbon can also become graphite with no barrier, which may be too easy, the precursor alone first goes on depositing at 225 °C in rev-vdW-DF2. Only bare C atoms and chains become graphite, so any other fragments can jam the face, and delay that by over 100 K."}, {"member": "SiH2Cl2", "note": "None up to 923 K in rev-vdW-DF2, optB88-vdW and RPBE. With shared crowding, 848 K. The cycles already deposit from 423 K in rev-vdW-DF2 (solid C), 473 K in r²SCAN+rVV10 (solid SiC) and 373 K in optB88-vdW (solid C), and only the favouring of that solid keeps this from counting. How much of it would form wasn't calculated. Any metal from the precursor by itself grows at this compound face's rates, though it would soon cover the face, so such growth may be false. The precursor's carbon has no sink in the model's main runs, so any that stays shuts the face, and limits the growth by assumption. A lack of deposition by the precursor alone, or a window's upper end, is therefore no sign that it's stable. In the other limit, if its carbon can also become graphite with no barrier, which may be too easy, the precursor alone first goes on depositing at 225 °C in rev-vdW-DF2. Only bare C atoms and chains become graphite, so any other fragments can jam the face, and delay that by over 100 K. CoCl2 leaves as fast as its vapour pressure in the model allows at 275 to 325 °C in r²SCAN+rVV10. That rate is an upper bound, and the pressure can be several powers of ten off, so any etching, onset or end of growth there is unsure. Growth counts as self-limited at 175 to 275 °C in r²SCAN+rVV10, though it's unlimited at a lower temperature. Only thresholds tell the two apart, so it may still rise in step with the dose. At 250 °C in rev-vdW-DF2; 250 °C in optB88-vdW the cycles don't settle, but swing, and their mean is given. Such swings need the model's uniform layer, and may not be real. In rev-vdW-DF2 at 150 to 200 °C a dose converts or removes nearly all of the main solid in the one layer within reach, so with a deeper reach it might go on. Near or below the simulated amounts of SiCl*, DFT's layers rebuild the face or react, so their saturation is unsure, and a real face may go on reacting.", "r²SCAN+rVV10": 548.0}, {"member": "SiH2I2", "note": "None up to 923 K in rev-vdW-DF2 and optB88-vdW. With shared crowding, 398 K. The cycles already deposit from 323 K in rev-vdW-DF2 (solid SiO2), 323 K in r²SCAN+rVV10 (solid SiO2) and 323 K in optB88-vdW (solid SiO2), and only the favouring of that solid keeps this from counting. How much of it would form wasn't calculated. Any metal from the precursor by itself grows at this compound face's rates, though it would soon cover the face, so such growth may be false. The precursor's carbon has no sink in the model's main runs, so any that stays shuts the face, and limits the growth by assumption. A lack of deposition by the precursor alone, or a window's upper end, is therefore no sign that it's stable. In the other limit, if its carbon can also become graphite with no barrier, which may be too easy, the precursor alone first goes on depositing at 225 °C in rev-vdW-DF2. Only bare C atoms and chains become graphite, so any other fragments can jam the face, and delay that by over 100 K. Growth counts as self-limited at 425 to 450 °C in RPBE, though it's unlimited at a lower temperature. Only thresholds tell the two apart, so it may still rise in step with the dose. In rev-vdW-DF2 at 75 to 100 °C a dose converts or removes nearly all of the main solid in the one layer within reach, so with a deeper reach it might go on.", "r²SCAN+rVV10": 373.0, "RPBE": 848.0}, {"member": "SiH3CH3", "note": "None up to 923 K in rev-vdW-DF2, r²SCAN+rVV10, optB88-vdW and RPBE. With shared crowding, 673 K. The cycles already deposit from 573 K in rev-vdW-DF2 (solid C), 673 K in r²SCAN+rVV10 (solid C), 548 K in optB88-vdW (solid C) and 573 K in RPBE (solid C), and only the favouring of that solid keeps this from counting. How much of it would form wasn't calculated. Any metal from the precursor by itself grows at this compound face's rates, though it would soon cover the face, so such growth may be false. The precursor's carbon has no sink in the model's main runs, so any that stays shuts the face, and limits the growth by assumption. A lack of deposition by the precursor alone, or a window's upper end, is therefore no sign that it's stable. In the other limit, if its carbon can also become graphite with no barrier, which may be too easy, the precursor alone first goes on depositing at 225 °C in rev-vdW-DF2. Only bare C atoms and chains become graphite, so any other fragments can jam the face, and delay that by over 100 K. Growth counts as self-limited at 275 °C in rev-vdW-DF2, though it's unlimited at a lower temperature. Only thresholds tell the two apart, so it may still rise in step with the dose. In rev-vdW-DF2 at 275 to 400 °C a dose converts or removes nearly all of the main solid in the one layer within reach, so with a deeper reach it might go on."}, {"member": "SiH3Cl", "note": "None up to 923 K in rev-vdW-DF2, r²SCAN+rVV10 and optB88-vdW. With shared crowding, 448 K. The cycles already deposit from 498 K in rev-vdW-DF2 (solid C), 623 K in r²SCAN+rVV10 (solid C) and 473 K in optB88-vdW (solid C), and only the favouring of that solid keeps this from counting. How much of it would form wasn't calculated. Any metal from the precursor by itself grows at this compound face's rates, though it would soon cover the face, so such growth may be false. The precursor's carbon has no sink in the model's main runs, so any that stays shuts the face, and limits the growth by assumption. A lack of deposition by the precursor alone, or a window's upper end, is therefore no sign that it's stable. In the other limit, if its carbon can also become graphite with no barrier, which may be too easy, the precursor alone first goes on depositing at 225 °C in rev-vdW-DF2. Only bare C atoms and chains become graphite, so any other fragments can jam the face, and delay that by over 100 K. CoCl2 leaves as fast as its vapour pressure in the model allows at 275 to 325 °C in r²SCAN+rVV10. That rate is an upper bound, and the pressure can be several powers of ten off, so any etching, onset or end of growth there is unsure. Growth counts as self-limited at 225 °C in r²SCAN+rVV10, though it's unlimited at a lower temperature. Only thresholds tell the two apart, so it may still rise in step with the dose. In rev-vdW-DF2 at 225 to 400 °C a dose converts or removes nearly all of the main solid in the one layer within reach, so with a deeper reach it might go on. Near or below the simulated amounts of SiCl*, DFT's layers rebuild the face or react, so their saturation is unsure, and a real face may go on reacting.", "RPBE": 473.0}, {"member": "SiH3N(CH3)2", "note": "None up to 923 K in rev-vdW-DF2, r²SCAN+rVV10, optB88-vdW and RPBE. The cycles already deposit from 423 K in rev-vdW-DF2 (solid C), 473 K in r²SCAN+rVV10 (solid C), 423 K in optB88-vdW (solid C) and 648 K in RPBE (solid C), and only the favouring of that solid keeps this from counting. How much of it would form wasn't calculated. Any metal from the precursor by itself grows at this compound face's rates, though it would soon cover the face, so such growth may be false. The precursor's carbon has no sink in the model's main runs, so any that stays shuts the face, and limits the growth by assumption. A lack of deposition by the precursor alone, or a window's upper end, is therefore no sign that it's stable. In the other limit, if its carbon can also become graphite with no barrier, which may be too easy, the precursor alone first goes on depositing at 225 °C in rev-vdW-DF2. Only bare C atoms and chains become graphite, so any other fragments can jam the face, and delay that by over 100 K. In rev-vdW-DF2 at 150 to 400 °C a dose converts or removes nearly all of the main solid in the one layer within reach, so with a deeper reach it might go on."}, {"member": "SiH4", "note": "None up to 923 K in rev-vdW-DF2, r²SCAN+rVV10 and optB88-vdW. With shared crowding, 398 K. The cycles already deposit from 323 K in rev-vdW-DF2 (solid SiO2), 323 K in r²SCAN+rVV10 (solid SiO2) and 323 K in optB88-vdW (solid SiO2), and only the favouring of that solid keeps this from counting. How much of it would form wasn't calculated. Any metal from the precursor by itself grows at this compound face's rates, though it would soon cover the face, so such growth may be false. The precursor's carbon has no sink in the model's main runs, so any that stays shuts the face, and limits the growth by assumption. A lack of deposition by the precursor alone, or a window's upper end, is therefore no sign that it's stable. In the other limit, if its carbon can also become graphite with no barrier, which may be too easy, the precursor alone first goes on depositing at 225 °C in rev-vdW-DF2. Only bare C atoms and chains become graphite, so any other fragments can jam the face, and delay that by over 100 K. In rev-vdW-DF2 at 100 to 400 °C a dose converts or removes nearly all of the main solid in the one layer within reach, so with a deeper reach it might go on.", "RPBE": 348.0}, {"member": "SiH4 and then H2", "note": "None up to 923 K in rev-vdW-DF2, r²SCAN+rVV10 and optB88-vdW. With shared crowding, 373 K. The cycles already deposit from 323 K in rev-vdW-DF2 (solid SiO2), 323 K in r²SCAN+rVV10 (solid SiO2), 323 K in optB88-vdW (solid SiO2) and 348 K in RPBE (solid SiC), and only the favouring of that solid keeps this from counting. How much of it would form wasn't calculated. Any metal from the precursor by itself grows at this compound face's rates, though it would soon cover the face, so such growth may be false. The precursor's carbon has no sink in the model's main runs, so any that stays shuts the face, and limits the growth by assumption. A lack of deposition by the precursor alone, or a window's upper end, is therefore no sign that it's stable. In the other limit, if its carbon can also become graphite with no barrier, which may be too easy, the precursor alone first goes on depositing at 225 °C in rev-vdW-DF2. Only bare C atoms and chains become graphite, so any other fragments can jam the face, and delay that by over 100 K. Growth counts as self-limited at 200 °C in rev-vdW-DF2, though it's unlimited at a lower temperature. Only thresholds tell the two apart, so it may still rise in step with the dose. In rev-vdW-DF2 at 100 to 400 °C a dose converts or removes nearly all of the main solid in the one layer within reach, so with a deeper reach it might go on.", "RPBE": 398.0}, {"member": "SiHCl3 and then H2", "note": "None up to 923 K in rev-vdW-DF2, r²SCAN+rVV10, optB88-vdW and RPBE. Any metal from the precursor by itself grows at this compound face's rates, though it would soon cover the face, so such growth may be false. The precursor's carbon has no sink in the model's main runs, so any that stays shuts the face, and limits the growth by assumption. A lack of deposition by the precursor alone, or a window's upper end, is therefore no sign that it's stable. In the other limit, if its carbon can also become graphite with no barrier, which may be too easy, the precursor alone first goes on depositing at 225 °C in rev-vdW-DF2. Only bare C atoms and chains become graphite, so any other fragments can jam the face, and delay that by over 100 K."}]}, {"quantity": "the width of the film's window of self-limited growth up to 400 °C, in K (25 for each temperature in it)", "methods_and_checks": ["Our own mean-field simulations of thermal ALD on one face of the film, every 25 °C from 50 to 650 °C, with rate constants from plane-wave DFT: rev-vdW-DF2's structures and vibrations, and each functional's single points. Doses are 10 Pa of the precursor for 2 s and 100 Pa of each co-reactant for 10 s. optB88-vdW is close kin to rev-vdW-DF2, and RPBE has no dispersion, which can give a molecule a false barrier to landing. The model has only the film's own surface and buries free carbon only where a quantity says so, so it can miss the decomposition that ends a real window. It assumes that by-products never return, so that an uphill cycle can run, that a dose of Si or B limits itself, and that just one layer of a compound film can react in a cycle, and mixes freely. It also assumes that H and a co-reactant's own species don't crowd the precursor's, though in DFT's layers they do. Many windows rest on that, so a note gives rev-vdW-DF2's value with shared crowding where it differs. Each cycle has its own list of steps, whose choice can change a carbon-bearing precursor's growth hundreds of times, and decide whether there is any. A full layer can jam, since a step's products need their whole size in it, which can give a false lack of growth. Growth can be very sensitive to those sizes: making one residue 7% smaller cut one cycle's a hundredfold, and giving fragments that differ only in H their own sizes, in place of one, moved some onsets by over 200 K, in several functionals alike. Growth counts as the film's where it's near its composition, the precursor doesn't go on depositing with its residues, and no one foreign solid stays favoured, with over one atom a nm² of its foreign elements on the face, through all the doses (in unlimited growth, the precursor's) of the last cycle, or of most of the last ones where they swing. One usually is after some dose, so a real film may be impure. Growth doesn't count as self-limited where a longer dose of the precursor, or of a co-reactant with Al or Zn, was found to raise the deposit steeply, to several layers. All four functionals put every checked deposition from a halide, a carbonyl or RuO4 too far uphill, by about half of its enthalpy's mean size, so a lack of growth, or etching, may be false even where they agree. This model missed our pass mark against published processes (70% of each outcome right, and temperatures within 50 K, better than guessing their median and 75% in order). So did an earlier version, whose cases guided its changes. It ran at its own doses, on flat faces, and is fitted to no case, but wasn't built blind to any. Growth counted, self-limited or not, at any temperature that the paper tried, unless one foreign solid stayed favoured. The figures are rev-vdW-DF2's. Its new cases are too few for a pass. Of 6 processes that grew the metal, it grew it in 3, but all of those are just old cases with one more dose. In 6 that grew an oxide or a nitride, it grew no metal, but nothing else either. For 7 precursors, its temperatures of decomposition were a mean 219 K from the published ones (42% of the absolute temperature; +162 K with its sign), or 120 K (23%; +40 K) if their carbon can become graphite, against 85 K for guessing their median. Many of the published ones are only upper bounds, and one is disputed. On the old cases, which are no test of the changes, it grew the metal in 19 of the 24 that did (RPBE in 4, and rev-vdW-DF2 in 2 if every adsorbate crowds every other), and wrongly in 3 of the 11 that didn't. It was off by 78 K (16%; +58 K) in 18 lowest reported temperatures of growth, against 47 K for guessing, and by 267 K (50%; +255 K) in 8 of decomposition, or 126 K (24%; +37 K) with graphite, against 86 K. Temperatures outside 50 to 650 °C count as those ends, and without graphite 9 of the 15 precursors didn't decompose below 650 °C. Most of the processes that grew the metal burn the ligands of Ru, Rh or Ir, and none confirms the model's growth from a chloride, or of a silicide or an aluminide. The model also missed our pass mark on published processes for Co, Cu, Ni, Pt, W and four nitrides, with no silicide or aluminide among them. They were listed beforehand, but the model was then changed after runs on closely related cycles, and a few weren't calculated. In rev-vdW-DF2 it grew the metal in 13 of 15 that did (7 if every adsorbate crowds every other, and 4 in RPBE), though two of those were only a Cu precursor's own decomposition. The count stayed at 13 until more of nitrogen's steps were added, which made it 14, but that came after these results had been seen, so the gain is no test. It grew the metal in just 2 of 12 more that had been set aside as poorer tests. It grew a conducting nitride in 2 of 10 that did, and only from 450 °C. Of 28 that gave an oxide, another nitride or nothing, it wrongly grew the conductor in 11 (4 with that crowding), and nothing in 14. With O₂ or O₃ as the only co-reactant, all 12 processes of Co, Cu, Ni and W really gave oxides, but it gave the metal in 7. It was off by a mean 122 K (23% of the absolute temperature; +89 K with its sign) in 11 lowest reported temperatures of growth, most of all on the nitrides, against 79 K for guessing their median. In 11 temperatures of decomposition, many only bounds and none on Cu or Ni, it was off by 264 K (51%; +264 K), or 135 K (26%; +84 K) with graphite, against 66 K. Those figures count as 650 °C the 2 that didn't grow below that, and the 7 that didn't decompose (1 with graphite)."], "members": [{"member": "Si2Cl6 and then H2", "note": "Any metal from the precursor by itself grows at this compound face's rates, though it would soon cover the face, so such growth may be false. The precursor's carbon has no sink in the model's main runs, so any that stays shuts the face, and limits the growth by assumption. A lack of deposition by the precursor alone, or a window's upper end, is therefore no sign that it's stable. In the other limit, if its carbon can also become graphite with no barrier, which may be too easy, the precursor alone first goes on depositing at 225 °C in rev-vdW-DF2. Only bare C atoms and chains become graphite, so any other fragments can jam the face, and delay that by over 100 K.", "rev-vdW-DF2": 0.0, "r²SCAN+rVV10": 0.0, "optB88-vdW": 0.0, "RPBE": 0.0}, {"member": "Si2H6", "note": "With shared crowding, 225 K. Any metal from the precursor by itself grows at this compound face's rates, though it would soon cover the face, so such growth may be false. The precursor's carbon has no sink in the model's main runs, so any that stays shuts the face, and limits the growth by assumption. A lack of deposition by the precursor alone, or a window's upper end, is therefore no sign that it's stable. In the other limit, if its carbon can also become graphite with no barrier, which may be too easy, the precursor alone first goes on depositing at 225 °C in rev-vdW-DF2. Only bare C atoms and chains become graphite, so any other fragments can jam the face, and delay that by over 100 K. In rev-vdW-DF2 at 100 to 400 °C a dose converts or removes nearly all of the main solid in the one layer within reach, so with a deeper reach it might go on.", "rev-vdW-DF2": 0.0, "r²SCAN+rVV10": 0.0, "optB88-vdW": 0.0, "RPBE": 325.0}, {"member": "Si3H8", "note": "With shared crowding, 250 K. Any metal from the precursor by itself grows at this compound face's rates, though it would soon cover the face, so such growth may be false. The precursor's carbon has no sink in the model's main runs, so any that stays shuts the face, and limits the growth by assumption. A lack of deposition by the precursor alone, or a window's upper end, is therefore no sign that it's stable. In the other limit, if its carbon can also become graphite with no barrier, which may be too easy, the precursor alone first goes on depositing at 225 °C in rev-vdW-DF2. Only bare C atoms and chains become graphite, so any other fragments can jam the face, and delay that by over 100 K. In rev-vdW-DF2 at 100 to 400 °C a dose converts or removes nearly all of the main solid in the one layer within reach, so with a deeper reach it might go on.", "rev-vdW-DF2": 0.0, "r²SCAN+rVV10": 0.0, "optB88-vdW": 0.0, "RPBE": 325.0}, {"member": "SiCl4 and then H2", "note": "Any metal from the precursor by itself grows at this compound face's rates, though it would soon cover the face, so such growth may be false. The precursor's carbon has no sink in the model's main runs, so any that stays shuts the face, and limits the growth by assumption. A lack of deposition by the precursor alone, or a window's upper end, is therefore no sign that it's stable. In the other limit, if its carbon can also become graphite with no barrier, which may be too easy, the precursor alone first goes on depositing at 225 °C in rev-vdW-DF2. Only bare C atoms and chains become graphite, so any other fragments can jam the face, and delay that by over 100 K.", "rev-vdW-DF2": 0.0, "r²SCAN+rVV10": 0.0, "optB88-vdW": 0.0, "RPBE": 0.0}, {"member": "SiH2Cl2", "note": "Any metal from the precursor by itself grows at this compound face's rates, though it would soon cover the face, so such growth may be false. The precursor's carbon has no sink in the model's main runs, so any that stays shuts the face, and limits the growth by assumption. A lack of deposition by the precursor alone, or a window's upper end, is therefore no sign that it's stable. In the other limit, if its carbon can also become graphite with no barrier, which may be too easy, the precursor alone first goes on depositing at 225 °C in rev-vdW-DF2. Only bare C atoms and chains become graphite, so any other fragments can jam the face, and delay that by over 100 K. CoCl2 leaves as fast as its vapour pressure in the model allows at 275 to 325 °C in r²SCAN+rVV10. That rate is an upper bound, and the pressure can be several powers of ten off, so any etching, onset or end of growth there is unsure. Growth counts as self-limited at 175 to 275 °C in r²SCAN+rVV10, though it's unlimited at a lower temperature. Only thresholds tell the two apart, so it may still rise in step with the dose. At 250 °C in rev-vdW-DF2; 250 °C in optB88-vdW the cycles don't settle, but swing, and their mean is given. Such swings need the model's uniform layer, and may not be real. In rev-vdW-DF2 at 150 to 200 °C a dose converts or removes nearly all of the main solid in the one layer within reach, so with a deeper reach it might go on. Near or below the simulated amounts of SiCl*, DFT's layers rebuild the face or react, so their saturation is unsure, and a real face may go on reacting.", "rev-vdW-DF2": 0.0, "optB88-vdW": 0.0, "RPBE": 0.0}, {"member": "SiH2I2", "note": "With shared crowding, 75 K. Any metal from the precursor by itself grows at this compound face's rates, though it would soon cover the face, so such growth may be false. The precursor's carbon has no sink in the model's main runs, so any that stays shuts the face, and limits the growth by assumption. A lack of deposition by the precursor alone, or a window's upper end, is therefore no sign that it's stable. In the other limit, if its carbon can also become graphite with no barrier, which may be too easy, the precursor alone first goes on depositing at 225 °C in rev-vdW-DF2. Only bare C atoms and chains become graphite, so any other fragments can jam the face, and delay that by over 100 K. Growth counts as self-limited at 425 to 450 °C in RPBE, though it's unlimited at a lower temperature. Only thresholds tell the two apart, so it may still rise in step with the dose. In rev-vdW-DF2 at 75 to 100 °C a dose converts or removes nearly all of the main solid in the one layer within reach, so with a deeper reach it might go on.", "rev-vdW-DF2": 0.0, "optB88-vdW": 0.0, "RPBE": 0.0}, {"member": "SiH3CH3", "note": "With shared crowding, 25 K. Any metal from the precursor by itself grows at this compound face's rates, though it would soon cover the face, so such growth may be false. The precursor's carbon has no sink in the model's main runs, so any that stays shuts the face, and limits the growth by assumption. A lack of deposition by the precursor alone, or a window's upper end, is therefore no sign that it's stable. In the other limit, if its carbon can also become graphite with no barrier, which may be too easy, the precursor alone first goes on depositing at 225 °C in rev-vdW-DF2. Only bare C atoms and chains become graphite, so any other fragments can jam the face, and delay that by over 100 K. Growth counts as self-limited at 275 °C in rev-vdW-DF2, though it's unlimited at a lower temperature. Only thresholds tell the two apart, so it may still rise in step with the dose. In rev-vdW-DF2 at 275 to 400 °C a dose converts or removes nearly all of the main solid in the one layer within reach, so with a deeper reach it might go on.", "rev-vdW-DF2": 0.0, "r²SCAN+rVV10": 0.0, "optB88-vdW": 0.0, "RPBE": 0.0}, {"member": "SiH3Cl", "note": "With shared crowding, 175 K. Any metal from the precursor by itself grows at this compound face's rates, though it would soon cover the face, so such growth may be false. The precursor's carbon has no sink in the model's main runs, so any that stays shuts the face, and limits the growth by assumption. A lack of deposition by the precursor alone, or a window's upper end, is therefore no sign that it's stable. In the other limit, if its carbon can also become graphite with no barrier, which may be too easy, the precursor alone first goes on depositing at 225 °C in rev-vdW-DF2. Only bare C atoms and chains become graphite, so any other fragments can jam the face, and delay that by over 100 K. CoCl2 leaves as fast as its vapour pressure in the model allows at 275 to 325 °C in r²SCAN+rVV10. That rate is an upper bound, and the pressure can be several powers of ten off, so any etching, onset or end of growth there is unsure. Growth counts as self-limited at 225 °C in r²SCAN+rVV10, though it's unlimited at a lower temperature. Only thresholds tell the two apart, so it may still rise in step with the dose. In rev-vdW-DF2 at 225 to 400 °C a dose converts or removes nearly all of the main solid in the one layer within reach, so with a deeper reach it might go on. Near or below the simulated amounts of SiCl*, DFT's layers rebuild the face or react, so their saturation is unsure, and a real face may go on reacting.", "rev-vdW-DF2": 0.0, "r²SCAN+rVV10": 0.0, "optB88-vdW": 0.0, "RPBE": 225.0}, {"member": "SiH3N(CH3)2", "note": "Any metal from the precursor by itself grows at this compound face's rates, though it would soon cover the face, so such growth may be false. The precursor's carbon has no sink in the model's main runs, so any that stays shuts the face, and limits the growth by assumption. A lack of deposition by the precursor alone, or a window's upper end, is therefore no sign that it's stable. In the other limit, if its carbon can also become graphite with no barrier, which may be too easy, the precursor alone first goes on depositing at 225 °C in rev-vdW-DF2. Only bare C atoms and chains become graphite, so any other fragments can jam the face, and delay that by over 100 K. In rev-vdW-DF2 at 150 to 400 °C a dose converts or removes nearly all of the main solid in the one layer within reach, so with a deeper reach it might go on.", "rev-vdW-DF2": 0.0, "r²SCAN+rVV10": 0.0, "optB88-vdW": 0.0, "RPBE": 0.0}, {"member": "SiH4", "note": "With shared crowding, 125 K. Any metal from the precursor by itself grows at this compound face's rates, though it would soon cover the face, so such growth may be false. The precursor's carbon has no sink in the model's main runs, so any that stays shuts the face, and limits the growth by assumption. A lack of deposition by the precursor alone, or a window's upper end, is therefore no sign that it's stable. In the other limit, if its carbon can also become graphite with no barrier, which may be too easy, the precursor alone first goes on depositing at 225 °C in rev-vdW-DF2. Only bare C atoms and chains become graphite, so any other fragments can jam the face, and delay that by over 100 K. In rev-vdW-DF2 at 100 to 400 °C a dose converts or removes nearly all of the main solid in the one layer within reach, so with a deeper reach it might go on.", "rev-vdW-DF2": 0.0, "r²SCAN+rVV10": 0.0, "optB88-vdW": 0.0, "RPBE": 325.0}, {"member": "SiH4 and then H2", "note": "With shared crowding, 150 K. Any metal from the precursor by itself grows at this compound face's rates, though it would soon cover the face, so such growth may be false. The precursor's carbon has no sink in the model's main runs, so any that stays shuts the face, and limits the growth by assumption. A lack of deposition by the precursor alone, or a window's upper end, is therefore no sign that it's stable. In the other limit, if its carbon can also become graphite with no barrier, which may be too easy, the precursor alone first goes on depositing at 225 °C in rev-vdW-DF2. Only bare C atoms and chains become graphite, so any other fragments can jam the face, and delay that by over 100 K. Growth counts as self-limited at 200 °C in rev-vdW-DF2, though it's unlimited at a lower temperature. Only thresholds tell the two apart, so it may still rise in step with the dose. In rev-vdW-DF2 at 100 to 400 °C a dose converts or removes nearly all of the main solid in the one layer within reach, so with a deeper reach it might go on.", "rev-vdW-DF2": 0.0, "r²SCAN+rVV10": 0.0, "optB88-vdW": 0.0, "RPBE": 300.0}, {"member": "SiHCl3 and then H2", "note": "Any metal from the precursor by itself grows at this compound face's rates, though it would soon cover the face, so such growth may be false. The precursor's carbon has no sink in the model's main runs, so any that stays shuts the face, and limits the growth by assumption. A lack of deposition by the precursor alone, or a window's upper end, is therefore no sign that it's stable. In the other limit, if its carbon can also become graphite with no barrier, which may be too easy, the precursor alone first goes on depositing at 225 °C in rev-vdW-DF2. Only bare C atoms and chains become graphite, so any other fragments can jam the face, and delay that by over 100 K.", "rev-vdW-DF2": 0.0, "r²SCAN+rVV10": 0.0, "optB88-vdW": 0.0, "RPBE": 0.0}]}]}